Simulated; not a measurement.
{"title": "Ordered monolayers of R–SH (R = octadecyl) on bare rutile SnO₂(110)", "method": "Plane-wave PAW DFT in VASP 6.6.1, at 0 K with no vibrations. rev-vdW-DF2 relaxed the structures, and r²SCAN+rVV10, optB88-vdW and BEEF-vdW are single points on those. The three vdW-DFs use VASP's recommended PAW datasets at 500 eV, and r²SCAN+rVV10 harder ones at 600 eV. The single points have real-space projectors, a dipole correction and on a metal a finer mesh of k-points than the relaxations. Smearing is Gaussian, of 0.15 eV on a metal and otherwise 0.03, and energies are extrapolated to none. At each density, rigid molecules with extended chains were packed from random starts, the learned potential PET-MAD-S with D3 relaxed and varied the best of those, and DFT relaxed the lowest few. The free molecule is the lowest of up to four conformers, with its chain extended. A second search on the potential began from the lowest arrangements of the heads and their protons that it had found with ethyl tails.", "known_errors": "This kind of calculation missed our marks against measured monolayers, each of which was compared at its measured density, or else at the one with the lowest energy per molecule. For 33 layers the change of work function was off by 0.5 to 0.6 eV (69 to 87%, by the functional), mostly too negative, which is about as poor as guessing one value. Only 8 of those were measured from a clean face, and there rev-vdW-DF2 was off by 0.4 eV (56%). The tilts of 22 were off by 23° (109%), mostly too large. The thicknesses of 13 were off by 18%, and the densities of 18 by 19%, both mostly too small. The energies are unchecked. A second, harder search of 55 random layers found a packing over 0.1 eV lower for 3 of them, by up to 0.3 eV (16%). It moved their changes of work function, which depend strongly on the packing, by about 0.14 eV (12%) on average, and by up to 1.6 eV. Finer k-points moved 16 layers' energies by at most 0.02 eV (0.3% on average). The layer is a perfect crystal with at most three molecules in its cell, on a flat face. So small a cell can space the heads unevenly, which overstates a layer's crowding. A real layer has disordered chains, domains and pinholes, and may rebuild the face, as thiolates do on Cu, Ag and Au by binding adatoms. The search started from the stated form of the head, with acidic protons free to move, so another form may be lower. No barrier to forming the layer, or to its falling apart, was calculated. The energies leave out the entropy that a gas loses on binding, and any solvent, so they don't by themselves say which density forms. ", "face": {"name": "bare rutile SnO₂(110)", "made": "The slab was cut from the bulk crystal, with 4 trilayers, of which the lowest 2 are held. Its back is bare and relaxed. It keeps the lattice constants of r²SCAN+rVV10, and was relaxed again in each layer's own cell.", "caveat": "Binding on this face changes with the number of layers. On the bare slab, split water is bound about 0.1 eV (6%) more weakly than with five or six."}, "molecule": {"formula": "C₁₈H₃₈S", "smiles": "SCCCCCCCCCCCCCCCCCC", "R": "octadecyl"}, "equation": "R–SH → RS* + H*", "notation": "* marks what is on the face, and a negative energy is downhill from the clean face and the gas. The H* is on one of the face's anions. A tilt is from the face's normal, and the thickness runs from the clean face's highest atom to each molecule's highest, both other than H, and is averaged over the cell's molecules. The change of work function is that of the vacuum level over the face, against that under the slab. It leaves out band bending.", "layers": [{"molecules_per_nm²": 4.66, "area_per_molecule_Å²": 21.5, "molecules_in_the_cell": 2, "k_points": "3×3", "energy_of_the_equation_per_molecule_eV": {"rev-vdW-DF2": -2.68, "r²SCAN+rVV10": -2.89, "optB88-vdW": -3.35, "BEEF-vdW": -1.82}, "energy_per_area_in_rev-vdW-DF2_eV_per_nm²": -12.5, "change_of_work_function_eV": {"rev-vdW-DF2": -2.4, "r²SCAN+rVV10": -2.4, "optB88-vdW": -2.4, "BEEF-vdW": -2.3}, "tilt_of_each_tail_degrees": [37, 38], "thickness_Å": 19.4, "gauche_bonds_within_the_cell's_tails": 0, "each_molecule's_bonds_to_the_face_Å": ["S–Sn 2.57", "S–Sn 2.50"], "packings_relaxed_with_the_potential": 479, "DFT's_other_packings_above_it_eV_per_molecule": [0.02, 0.04], "doubts": ["Some of these results are doubtful; see the notes after them."], "notes_on_the_results": {"doubts": ["The layer closes the slab's gap, so electrons pass between the molecules and the slab. These functionals' gaps are too small, so the change of work function may be far off: for a thiol on SnO₂ that transfer made about 1 eV (40%) of it."]}}, {"molecules_per_nm²": 3.11, "area_per_molecule_Å²": 32.2, "molecules_in_the_cell": 2, "k_points": "2×3", "energy_of_the_equation_per_molecule_eV": {"rev-vdW-DF2": -3.25, "r²SCAN+rVV10": -3.53, "optB88-vdW": -3.93, "BEEF-vdW": -2.4}, "energy_per_area_in_rev-vdW-DF2_eV_per_nm²": -10.1, "change_of_work_function_eV": {"rev-vdW-DF2": -1.37, "r²SCAN+rVV10": -1.36, "optB88-vdW": -1.37, "BEEF-vdW": -1.3}, "tilt_of_each_tail_degrees": [59, 59], "thickness_Å": 13.1, "gauche_bonds_within_the_cell's_tails": 0, "each_molecule's_bonds_to_the_face_Å": ["S–Sn 2.51", "S–Sn 2.50"], "packings_relaxed_with_the_potential": 473, "DFT's_other_packings_above_it_eV_per_molecule": [0.05, 0.06]}, {"molecules_per_nm²": 2.33, "area_per_molecule_Å²": 42.9, "molecules_in_the_cell": 1, "k_points": "3×3", "energy_of_the_equation_per_molecule_eV": {"rev-vdW-DF2": -3.39, "r²SCAN+rVV10": -3.67, "optB88-vdW": -4.05, "BEEF-vdW": -2.65}, "energy_per_area_in_rev-vdW-DF2_eV_per_nm²": -7.9, "change_of_work_function_eV": {"rev-vdW-DF2": -1.09, "r²SCAN+rVV10": -1.08, "optB88-vdW": -1.09, "BEEF-vdW": -1.03}, "tilt_of_each_tail_degrees": [66], "thickness_Å": 10.5, "gauche_bonds_within_the_cell's_tails": 0, "each_molecule's_bonds_to_the_face_Å": ["S–Sn 2.51"], "packings_relaxed_with_the_potential": 228, "DFT's_other_packings_above_it_eV_per_molecule": [0.01, 0.1]}], "between_the_densities": {"molecules_per_nm²_with_the_lowest_energy_per_molecule": {"rev-vdW-DF2": 2.33, "r²SCAN+rVV10": 2.33, "optB88-vdW": 2.33, "BEEF-vdW": 2.33}, "one_density_is_within_0.05_eV_of_the_lowest_in_every_method": true, "energy_of_each_added_molecule_eV": {"from 2.33 to 3.11 per nm²": {"rev-vdW-DF2": -2.8, "r²SCAN+rVV10": -3.1, "optB88-vdW": -3.6, "BEEF-vdW": -1.7}, "from 3.11 to 4.66 per nm²": {"rev-vdW-DF2": -1.6, "r²SCAN+rVV10": -1.6, "optB88-vdW": -2.2, "BEEF-vdW": -0.7}}, "note": "An added molecule's energy is a small difference between two layers, which magnifies their errors several times."}, "structure_of_one_layer": {"molecules_per_nm²": 4.66, "cell_Å": [[5.242, 3.666, 0.0], [-3.845, 5.499, 0.0], [0.0, 0.0, 54.0]], "atoms_Å": ["O 0.70 4.58 1.00 held", "Sn 2.62 1.83 2.57 held", "Sn 2.01 5.50 2.16 held", "O 3.22 3.77 2.29 held", "O 0.80 7.23 2.29 held", "O 0.70 4.58 3.62 held", "O 2.62 1.83 4.56 held", "Sn 0.70 4.58 5.63 held", "Sn 1.31 0.92 5.90 held", "O 1.25 6.58 5.74 held", "O 2.76 4.42 5.75 held", "O 2.62 1.83 7.17 held", "O 0.68 4.60 7.81", "Sn 2.61 1.85 9.22", "Sn 2.00 5.50 9.15", "O 3.18 3.82 9.20", "O 0.82 7.19 9.25", "O 0.71 4.56 10.53", "O -1.28 7.39 11.28", "Sn 0.68 4.61 12.65", "Sn 1.29 0.94 12.54", "O 1.20 6.60 12.52", "O 2.77 4.44 12.65", "O 2.60 1.84 13.98", "O 3.32 6.41 1.00 held", "Sn 5.24 3.67 2.57 held", "Sn -0.61 3.67 2.16 held", "O 0.59 1.94 2.29 held", "O -1.82 5.39 2.29 held", "O 3.32 6.41 3.62 held", "O 5.24 3.67 4.56 held", "Sn 3.32 6.42 5.63 held", "Sn 3.93 2.75 5.90 held", "O -1.37 4.74 5.74 held", "O 0.14 2.59 5.75 held", "O 5.24 3.67 7.17 held", "O 3.31 6.43 7.82", "Sn 5.23 3.67 9.22", "Sn -0.62 3.68 9.15", "O 0.56 1.99 9.20", "O -1.80 5.36 9.24", "O 3.32 6.41 10.52", "O 1.35 9.22 11.28", "Sn 3.29 6.46 12.60", "Sn 3.90 2.77 12.54", "O -1.37 4.80 12.50", "O 0.12 2.59 12.66", "O 5.27 3.60 13.92", "S 0.96 4.38 15.19", "C 0.08 5.51 16.35", "C 0.86 5.86 17.62", "C 1.29 4.68 18.50", "C 2.00 5.07 19.80", "C 2.53 3.85 20.57", "C 3.31 4.18 21.84", "C 3.82 2.94 22.58", "C 4.63 3.25 23.84", "C 5.12 2.01 24.59", "C 5.93 2.33 25.84", "C 6.40 1.09 26.60", "C 7.22 1.42 27.85", "C 7.69 0.18 28.62", "C 8.51 0.52 29.87", "C 8.97 -0.71 30.65", "C 9.80 -0.38 31.89", "C 10.25 -1.61 32.68", "C 11.06 -1.26 33.92", "H -0.15 6.42 15.78", "H -0.88 5.02 16.59", "H 0.19 6.52 18.21", "H 1.73 6.48 17.36", "H 1.96 4.02 17.91", "H 0.41 4.07 18.76", "H 1.30 5.64 20.45", "H 2.84 5.75 19.60", "H 1.68 3.18 20.83", "H 3.18 3.25 19.90", "H 4.16 4.83 21.59", "H 2.67 4.77 22.53", "H 4.44 2.34 21.89", "H 2.96 2.29 22.85", "H 5.50 3.89 23.57", "H 4.01 3.87 24.53", "H 5.73 1.39 23.90", "H 4.25 1.38 24.86", "H 6.81 2.95 25.57", "H 5.32 2.96 26.52", "H 5.53 0.48 26.89", "H 7.01 0.46 25.93", "H 8.10 2.03 27.57", "H 6.62 2.06 28.53", "H 8.28 -0.46 27.95", "H 6.81 -0.42 28.92", "H 7.92 1.17 30.53", "H 9.40 1.11 29.57", "H 8.08 -1.30 30.96", "H 9.55 -1.38 29.98", "H 10.69 0.20 31.59", "H 9.22 0.29 32.55", "H 10.84 -2.27 32.01", "H 9.35 -2.20 32.97", "H 11.40 -2.17 34.45", "H 10.46 -0.66 34.63", "H 11.95 -0.68 33.66", "S -2.11 3.17 15.07", "C -1.15 1.79 15.76", "C -0.68 1.99 17.18", "C -0.04 0.70 17.70", "C 0.74 0.93 18.99", "C 1.26 -0.34 19.64", "C 2.05 -0.04 20.91", "C 2.55 -1.28 21.64", "C 3.34 -0.94 22.90", "C 3.83 -2.17 23.66", "C 4.63 -1.83 24.91", "C 5.11 -3.06 25.67", "C 5.93 -2.73 26.92", "C 6.40 -3.96 27.68", "C 7.22 -3.64 28.92", "C 7.68 -4.88 29.68", "C 8.50 -4.58 30.93", "C 8.94 -5.83 31.69", "C 9.78 -5.54 32.93", "H -1.76 0.88 15.67", "H -0.27 1.70 15.12", "H -1.49 2.30 17.85", "H 0.08 2.79 17.19", "H 0.65 0.29 16.93", "H -0.82 -0.07 17.85", "H 0.09 1.47 19.71", "H 1.58 1.61 18.78", "H 0.42 -1.01 19.87", "H 1.90 -0.89 18.92", "H 2.91 0.62 20.65", "H 1.42 0.56 21.59", "H 3.19 -1.88 20.95", "H 1.69 -1.92 21.90", "H 4.20 -0.30 22.64", "H 2.71 -0.33 23.57", "H 4.45 -2.79 22.98", "H 2.96 -2.80 23.93", "H 5.50 -1.20 24.64", "H 4.01 -1.20 25.58", "H 4.24 -3.68 25.96", "H 5.72 -3.69 25.00", "H 6.80 -2.11 26.63", "H 5.32 -2.09 27.59", "H 7.00 -4.61 27.00", "H 5.52 -4.57 27.97", "H 6.63 -2.99 29.60", "H 8.11 -3.04 28.63", "H 6.79 -5.48 29.97", "H 8.27 -5.53 29.01", "H 9.40 -3.99 30.65", "H 7.92 -3.93 31.61", "H 9.51 -6.48 31.00", "H 8.05 -6.42 31.97", "H 10.10 -6.47 33.43", "H 9.21 -4.95 33.66", "H 10.69 -4.97 32.67", "H 5.68 2.98 14.58", "H 2.14 2.48 14.59"]}, "run_times": ["rev-vdW-DF2 relaxation of a molecule in VASP, with the learned potential PET-MAD-S choosing the steps, 2 runs (57 atoms): 484 to 577 s each on 32 vCPUs (AMD EPYC).", "single points of a molecule in VASP, in rev-vdW-DF2, optB88-vdW, BEEF-vdW (57 atoms): 556 s on 32 vCPUs (AMD EPYC).", "single points of a molecule in VASP, in r²SCAN+rVV10 (57 atoms): 564 s on 32 vCPUs (AMD EPYC).", "search over packings with the learned potential PET-MAD-S and D3, 12 runs (66 to 186 atoms): 414 to 1,663 s each on 32 vCPUs (AMD EPYC, Intel Xeon).", "rev-vdW-DF2 relaxation in VASP, with the learned potential PET-MAD-S choosing the steps, 12 runs (72 to 186 atoms): 675 to 7,658 s each on 32 vCPUs (AMD EPYC, Intel Xeon).", "rev-vdW-DF2 relaxation in VASP, with the learned potential PET-MAD-S choosing the steps, 4 runs (48 atoms): 791 to 1,311 s each on 16 vCPUs (AMD EPYC).", "single points in VASP, in rev-vdW-DF2, optB88-vdW, BEEF-vdW, 4 runs (72 to 186 atoms): 1,038 to 2,256 s each on 32 vCPUs (AMD EPYC, Intel Xeon).", "single points in VASP, in r²SCAN+rVV10, 6 runs (48 to 186 atoms): 1,517 to 5,514 s each on 32 vCPUs (AMD EPYC, Intel Xeon).", "single points in VASP, in rev-vdW-DF2, with spin, 3 runs (105 to 186 atoms): 720 to 3,224 s each on 32 vCPUs (AMD EPYC).", "single points in VASP, in rev-vdW-DF2, optB88-vdW, BEEF-vdW, 2 runs (48 atoms): 1,401 to 1,519 s each on 16 vCPUs (AMD EPYC).", "search over packings with the learned potential PET-MAD-S and D3, 6 runs (57 to 105 atoms): 161 to 989 s each on 16 vCPUs (AMD EPYC, Intel Xeon)."]}